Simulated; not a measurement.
{"property": "cleavage", "host": "CeO2", "host_structure": "fluorite-type", "plane": "(1 1 1)", "series": ["The cleavage of fluorite-type CeO2", "The cleavage of fluorite-type crystals on (1 1 1)"], "definition": "The work of separation is the energy to part the crystal at a cut, per unit area, and so is the sum of the two new faces' energies. The rigid one moves the two sides apart with no atom relaxed, and the traction is its slope with the opening. The cut is the one with the lowest relaxed work that was found in the plane's own cell, and the lowest work also counts any wider cell that was searched. Griffith's toughness is the stress intensity at which a sharp mode-I crack on this plane releases the lowest work, by anisotropic elasticity in plane strain. It is given as a range over the directions of the crack's front. It leaves out lattice trapping and plastic flow, so a ductile metal's real toughness is far higher. The z axis is the plane's normal, so a slab's upper face is (1 1 1).", "method": "r²SCAN in VASP 6.6.1 (a patched build), on 15 atoms that are 15.7 Å thick, in a cell of 3.85 × 3.85 Å at 60°, with about 12.5 Å of vacuum once they're apart. The learned potential PET-MAD ranked 5 cuts of the plane's own cell, and searched the lowest for other forms, in 40 relaxations from shakes and bursts of heat. It searched 1 doubled cell and the 2×2 one likewise, for reconstructions and stepped cuts, in 2040 more. r²SCAN then relaxed the starts that are listed, and every value and structure here is DFT's. No atom was added or removed, and a reconstruction of a longer period would be missed. Forms in which N or O pairs as in a molecule were left out, where there was any other. Proposed forms in which a layer peels off were left out, since in a metastable crystal they begin another phase. So were clean faces on which the search's heat or hard shakes had put an atom on another element's site, or sunk one metal below another, which takes diffusion. The slab's middle, with 3 of its atoms, was held as in the crystal. The rest was relaxed on 16 k-points, and the energy is on 36 k-points, with Gaussian smearing of 0.07 eV and, where its faces differ, a dipole correction. A relaxation had that only if the slab has a gap and its two vacuum levels differ by over 1 eV. The closed cell has the same points in the plane, and its cut was opened by lengthening its third vector. All values are from plane waves to 600 eV and the PAW datasets Ce_GW and O_GW_new. Stresses were corrected for the basis's Pulay stress. Moments, parallel on each face, were tried on the atoms that lose bonds, in the rigid cut and in any low slab with a gap under 0.6 eV. A magnetic state is given if it's over 4 meV lower, so where moments are just setting in, a traction can be too high by a few per cent of the peak. PBEsol and r²SCAN+rVV10 repeated the key energies, and the traction at r²SCAN's peak, as single points on its structures, strained to their own lattices, but for r²SCAN+rVV10, which is on r²SCAN's. HSE06 repeated the relaxed work on the unstrained structures and 16 k-points, with r²SCAN's change to the finer mesh added. The other functionals had the starting moments of r²SCAN's magnetic states, and tried no others. Bader's charges are from critic2. Neighbours are listed out to 2.87 Å, or to 1.22 times the nearest one's distance if that is more, and gaps are those on the k-mesh. There is no spin–orbit coupling, zero-point motion or temperature.", "known_errors": "On the cases calculated so far, the main method missed its check against published measurements, most of them taken from abstracts or at second hand: Griffith's toughness was off by 31% (0.18 MPa√m) at the median of 37 measured planes of brittle crystals, and too low in 25, and the order was right in 92% of the pairs whose measurements differ by over 30%. The plane of lowest toughness was one that is seen to cleave most readily in 36 of 47 crystals. In a sample of planes, a finer k-mesh or a thicker slab moved the work by under 1%, but by 3% where a face reconstructs deeply. Single points in a second code, our DFT code, on the same structures gave most works within 2%, and all within about 4%. With dispersion a slab still attracts its images: twice the vacuum raised such functionals' works by up to 0.013 J/m², which is 3% of a layered crystal's. A harder search of the wider cells was then added wherever a wider form competes, except in metallic elements, but such a plane may have a still lower one. The traction is that of the cut of the lowest rigid work, and on the learned potential another cut's peak is over 10% lower in 4% of planes.", "rigid_work_of_separation_J_per_m2": {"r2SCAN": 1.734, "PBEsol": 1.621, "r2SCAN+rVV10": 2.16}, "relaxed_work_of_separation_J_per_m2": {"r2SCAN": 1.716, "PBEsol": 1.604, "r2SCAN+rVV10": 2.13, "HSE06": 1.653}, "agreement_on_the_lowest_work": "The methods span 0.526 J/m², or 30% of their mean size.", "peak_traction_GPa": {"r2SCAN": 14.7, "PBEsol": 14.9, "r2SCAN+rVV10": 16.2}, "agreement_on_the_traction": "The methods span 1.5 GPa, or 10% of their mean size.", "opening_at_the_peak_r2SCAN_ang": 0.41, "Griffith_toughness_r2SCAN_MPa_sqrt_m": [0.61, 0.61], "stiffness_along_the_normal_r2SCAN_GPa": 264, "cut": {"bonds_broken_in_the_cell": "2 Ce–O of 2.36 Å, 3 O–O of 2.72 Å", "outermost_atoms": "1 O on both faces", "gap_between_its_atomic_planes_ang": 1.57, "bonds_broken_per_nm2": 39.0, "rigid_work_per_broken_bond_r2SCAN_eV": 0.28}, "perfect_crystal_r2SCAN": {"space_group": "Fm-3m (225)", "conventional_cell_to_which_the_indices_refer": {"a_ang": 5.44}, "gap_eV": 2.16, "atoms": [{"element": "O", "neighbours_ang": "4 Ce at 2.356, 6 O at 2.720", "bader_charge_e": -1.2}, {"element": "Ce", "neighbours_ang": "8 O at 2.356", "bader_charge_e": 2.39}]}, "rigid_opening_r2SCAN": {"columns": ["opening_ang", "energy_J_per_m2", "traction_GPa", "gap_eV"], "rows": ["0 | 0.0 | 0.01 | 2.2", "0.15 | 0.086 | 10.0 | 2.16", "0.3 | 0.271 | 14.0 | 2.12", "0.41 | 0.43 | 14.7 | 2.08", "0.45 | 0.489 | 14.6 | 2.07", "0.6 | 0.702 | 13.6 | 2.04", "0.8 | 0.953 | 11.3 | 2.02", "1.05 | 1.198 | 8.34 | 2.02", "1.4 | 1.427 | 5.0 | 2.04", "1.9 | 1.601 | 2.28 | 2.07", "2.6 | 1.696 | 0.71 | 2.1", "3.6 | 1.729 | 0.12 | 2.11", "apart | 1.734 | – | 2.11"]}, "starts_on_the_coarser_mesh_r2SCAN": [{"start": "the rigid cut", "work_J_per_m2": 1.72, "ended": "as the one given"}, {"start": "a shake of the best", "work_J_per_m2": 1.72}], "relaxed_slab_r2SCAN": {"slab_gap_eV": 2.12, "ionisation_energy_of_the_highest_filled_level_which_may_be_a_surface_state_eV": 6.58, "outermost_atoms_of_either_face": [{"element": "O", "depth_ang": 0.0, "moved_outwards_ang": -0.05, "moved_sideways_ang": 0.0, "neighbours_ang": "3 Ce at 2.346, 3 O at 2.706", "bader_charge_e": -1.19}, {"element": "Ce", "depth_ang": 0.76, "moved_outwards_ang": -0.02, "moved_sideways_ang": 0.0, "neighbours_ang": "1 O at 2.317, 3 O at 2.346, 3 O at 2.357", "bader_charge_e": 2.37}, {"element": "O", "depth_ang": 1.55, "moved_outwards_ang": -0.03, "moved_sideways_ang": 0.0, "neighbours_ang": "1 Ce at 2.326, 3 Ce at 2.357, 3 O at 2.696, 3 O at 2.706", "bader_charge_e": -1.18}], "structure": {"cell_ang": [[3.847, 0.0, 0.0], [1.923, 3.331, 0.0], [0.0, 0.0, 26.6]], "atoms_ang": ["O 0.000 0.000 6.303", "Ce 1.923 1.110 7.060", "O -1.923 -1.110 7.849", "O 1.923 1.110 9.377", "Ce 3.847 2.221 10.175", "O 0.000 0.000 10.960", "O 3.847 2.221 12.531", "Ce 5.770 3.331 13.317", "O 1.923 1.110 14.102", "O 5.770 3.331 15.673", "Ce 7.693 4.442 16.458", "O 3.847 2.221 17.257", "O 7.693 4.442 18.784", "Ce 9.616 5.552 19.573", "O 5.770 3.331 20.330"]}}, "run_times": ["r²SCAN relaxation of the crystal, in VASP (3 atoms): 146 s on 16 vCPUs (AMD EPYC).", "a search of cuts and their faces on the learned potential PET-MAD (15 atoms): 96 s on 16 vCPUs (AMD EPYC).", "r²SCAN relaxation of a slab, in VASP (15 atoms): 386 s on 16 vCPUs (Intel Xeon).", "r²SCAN relaxation of a slab, from a shake, in VASP (15 atoms): 2,129 s on 16 vCPUs (AMD EPYC).", "r²SCAN single point of the closed cell, in VASP, 2 runs (15 atoms): 54 to 250 s each on 16 vCPUs (AMD EPYC).", "r²SCAN single point of a slab, in VASP, 3 runs (15 atoms): 141 to 1,477 s each on 16 vCPUs (AMD EPYC, Intel Xeon).", "r²SCAN single point of a partly opened cut, in VASP, 11 runs (15 atoms): 247 to 987 s each on 16 vCPUs (AMD EPYC, Intel Xeon).", "PBEsol relaxation of the crystal, in VASP (3 atoms): 25 s on 16 vCPUs (AMD EPYC).", "PBEsol single point of the closed cell, in VASP (15 atoms): 108 s on 16 vCPUs (AMD EPYC).", "PBEsol single point of a slab, in VASP, 2 runs (15 atoms): 230 to 274 s each on 16 vCPUs (AMD EPYC, Intel Xeon).", "PBEsol single point of a partly opened cut, in VASP (15 atoms): 240 s on 16 vCPUs (AMD EPYC).", "r²SCAN+rVV10 single point of the closed cell, in VASP (15 atoms): 282 s on 16 vCPUs (AMD EPYC).", "r²SCAN+rVV10 single point of a slab, in VASP, 2 runs (15 atoms): 649 to 1,373 s each on 16 vCPUs (AMD EPYC).", "r²SCAN+rVV10 single point of a partly opened cut, in VASP (15 atoms): 640 s on 16 vCPUs (AMD EPYC).", "HSE06 single point of the closed cell, in VASP (15 atoms): 496 s on 32 vCPUs (AMD EPYC).", "HSE06 single point of a slab, in VASP (15 atoms): 938 s on 32 vCPUs (AMD EPYC).", "a search of faces in a wider cell on the learned potential PET-MAD, 4 runs (30 to 60 atoms): 909 to 5,660 s each on 16 vCPUs (AMD EPYC, Intel Xeon).", "r²SCAN phonons and stiffness of the unstrained crystal, in VASP (24 atoms): 710 s on 32 vCPUs (AMD EPYC)."]}